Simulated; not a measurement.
{"material": "P-6m2 InSe(0001) on R-3m Sr₂NI(0001)", "family": "junctions of semiconductors and insulators", "design": {"substrate": "Sr2NI", "film": "InSe P-6m2", "fit": 1}, "method": "One abrupt interface between two stoichiometric slabs in vacuum, at 0 K, with the film strained to the substrate. Indices are on the axes of each space group's standard setting. Each crystal was relaxed beforehand in r²SCAN+rVV10 in VASP. The learned potential PET-MAD ranked its faces and endings, and with D3 chose the arrangement, and but for magnetic metals and some other magnets set the film's thinning and inner displacements and each slab's far face, which DFT holds as they are. r²SCAN+rVV10 in our DFT code (PAW, 480 eV, dipole correction) relaxed up to 6 Å on each side of the interface, and the same atoms of each slab alone, for up to three pairs of endings. The values are those of the pair with the highest work of separation less the cost of its two cuts, which is the potential's less what the bare slabs gain in DFT. Band edges are those of the unstrained bulk crystals in HSE06, plus any spin–orbit shift from r²SCAN in VASP, lined up by the atoms' potentials in each slab's middle, and followed to the interface along any field there.", "check_against_measurements": {"summary": "The valence offsets were compared with published measurements on 103 pairs, whatever face was measured, and the conduction offsets on 40, many of them derived from measured gaps. They were 0.91 and 0.93 eV off (root mean square). Half of the valence offsets were within 0.38 eV, but 19 missed by over 1 eV, and the worst by 3.9 eV. Sorted afterwards, those with a face that is said to be made neutral by a partly filled plane, or with a warning of a field, did no better than predicting no change, and those with a gap of over 6 eV were about 1.2 eV off. The work and the dipole are unchecked. About a fifth of the library was added after this comparison: most of its magnets, ordered alloys and semimetals, every crystal of over 24 atoms, and those with Pr, Nd or a noble gas.", "properties": {"valence offset": {"bar": "missed, with a mean error in a change of 0.92 eV, against a bar of 0.35 and 1.76 for predicting no change", "least_change_taken_as_resolved": "0.95 eV"}, "conduction offset": {"bar": "missed, with a mean error in a change of 0.70 eV, against a bar of 0.35 and 1.42 for predicting no change", "least_change_taken_as_resolved": "0.95 eV"}}}, "known_limit": "Our DFT code often warns that a k-mesh, which is shifted off Γ, lacks the crystal's symmetry. For 107 bulk crystals with that warning, the HSE06 gaps were within 0.1 eV of VASP's. Its effect on the slabs is untested.", "warnings": ["Nothing tests how far the two crystals would react in time, or whether this interface could be grown. Other faces, endings or oxygen contents can give very different values."], "caution": "Some of these results are doubtful; see the notes after them.", "substrate": {"formula": "Sr2NI", "space_group": "R-3m", "lattice_lengths_A": [4.003, 4.003, 23.135], "face": "(0001)", "cells_in_the_ending": 2, "outer_planes_before_relaxing": "I, Sr₂ at 2.5 Å", "on_the_relaxed_bare_face": "each element's outermost atom lies at a depth of 0.0 Å for I, 2.4 Å for Sr and 3.7 Å for N", "hse06_gap_eV": 2.8, "r2scan_rvv10_gap_without_spin_orbit_coupling_eV": 2.2, "spin_orbit_coupling_included": true, "bare_ionisation_energy_eV": 5.92, "bare_electron_affinity_eV": 3.12}, "film": {"formula": "InSe", "space_group": "P-6m2", "lattice_lengths_A": [4.026, 4.026, 16.891], "face": "(0001)", "cells_in_the_ending": 1, "outer_planes_before_relaxing": "Se, In at 1.3 Å", "on_the_relaxed_bare_face": "each element's outermost atom lies at a depth of 0.0 Å for Se and 1.3 Å for In", "note": "The lattice lengths are the unstrained crystal's, and the bare levels the strained film's.", "hse06_gap_eV": 1.1, "r2scan_rvv10_gap_without_spin_orbit_coupling_eV": 0.79, "spin_orbit_coupling_included": true, "bare_ionisation_energy_eV": 5.65, "bare_electron_affinity_eV": 4.54}, "fit": "2 cells of InSe(0001) on 2 of Sr₂NI(0001), with [1-210] along [11-20], in 27.8 Å² and 56 atoms; the film is strained by −0.6% and −0.6% in the plane and +0.6% along its normal", "values": {"valence_offset_eV": 0.41, "conduction_offset_eV": -1.29, "work_of_separation_J_per_m2": 0.15, "shortest_distance_across_A": 3.99, "interface_dipole_eV": 0.14, "alignment": "straddling (type I), with the lower conduction edge in InSe and the higher valence edge in InSe"}, "standard_errors": {}, "definitions": {"valence_offset_eV": "The film's valence edge less the substrate's.", "conduction_offset_eV": "The film's conduction edge less the substrate's.", "work_of_separation_J_per_m2": "The energy to part the interface into two relaxed slabs, with the film still strained.", "shortest_distance_across_A": "The shortest distance between an atom of the substrate and one of the film.", "interface_dipole_eV": "How far joining raises the film's levels against the substrate's, from where a common vacuum level puts them."}, "search": ["the learned potential PET-MAD, with D3's dispersion, relaxed 32 placings, and has a work of separation of 0.14 J/m² for this one", "Sr₂NI(0001) is made neutral by a partly filled outer plane, and ends, before relaxing and in 2 cells of its face, in I, Sr₂ at 2.5 Å", "InSe ends, before relaxing and in one cell of its face, in Se, In at 1.3 Å"], "other_endings": [], "bonding": "shortest distance across 3.99 Å (Se–I, the film's atom first); contacts within 1.17 times their covalent radii and 0.7 Å of both atoms' shortest: none", "structure": {"cell_A": [[-2.001, 3.466, 0.0], [-6.004, -3.466, 0.0], [0.0, 0.0, 71.68]], "symbols": "I Sr Sr N N Sr Sr I I Sr Sr N N Sr Sr I I Sr Sr N N Sr Sr I Se In In Se Se In In Se Se In In Se Se In In Se Se In In Se Se In In Se Se In In Se Se In In Se", "substrate_atoms": 24, "positions_from_the_learned_potential_A": [[-2.04, 1.14, 7.34], [-3.96, 0.02, 9.77], [-2.06, 3.43, 9.7], [-2.02, -1.16, 11.08], [-5.99, -1.14, 11.04], [-6.02, 1.15, 12.35], [-1.99, 1.16, 12.38], [-8.01, -0.0, 14.89], [-4.0, -0.0, 14.89], [-4.0, 2.31, 17.43], [-6.0, -1.16, 17.43], [-2.0, 1.16, 18.75], [-6.0, 1.16, 18.75], [-4.0, 0.0, 20.06], [-8.01, 0.0, 20.06], [-6.0, -1.16, 22.6], [-4.0, 2.31, 22.6], [-2.02, 1.15, 25.12], [-3.99, -2.3, 25.14], [-5.99, -3.46, 26.42], [-4.03, -0.01, 26.45], [-1.95, -1.12, 27.79], [-6.05, -1.18, 27.73], [-1.98, 1.17, 30.14], [-3.71, -2.14, 64.34], [-5.72, -3.3, 63.06], [-5.72, -3.28, 60.27], [-3.72, -2.13, 58.98], [-5.71, -0.97, 55.84], [-3.71, -2.13, 54.56], [-3.71, -2.13, 51.77], [-5.71, -0.97, 50.49], [-3.71, -2.13, 47.35], [-5.71, -3.29, 46.07], [-5.72, -3.28, 43.28], [-3.72, -2.13, 42.0], [-5.71, -0.97, 38.86], [-3.71, -2.13, 37.58], [-3.7, -2.12, 34.79], [-5.7, -0.97, 33.5], [-1.71, 1.32, 64.34], [-3.71, 0.17, 63.06], [-3.72, 0.18, 60.27], [-1.71, 1.34, 58.98], [-1.71, -0.97, 55.84], [-1.71, 1.34, 54.56], [-1.71, 1.34, 51.77], [-1.71, -0.97, 50.49], [-1.71, 1.34, 47.35], [-3.71, 0.18, 46.07], [-3.72, 0.18, 43.28], [-1.71, 1.34, 42.0], [-1.71, -0.97, 38.86], [-1.71, 1.34, 37.58], [-1.7, 1.34, 34.79], [-1.7, -0.97, 33.52]], "relaxed_positions_A": [[-2.04, 1.14, 7.34], [-3.96, 0.02, 9.77], [-2.06, 3.43, 9.7], [-2.02, -1.16, 11.08], [-5.99, -1.14, 11.04], [-6.02, 1.15, 12.35], [-1.99, 1.16, 12.38], [-8.01, 0.0, 14.89], [-4.0, 0.0, 14.89], [-4.0, 2.31, 17.43], [-6.0, -1.16, 17.43], [-2.0, 1.16, 18.75], [-6.0, 1.16, 18.75], [-4.0, 0.0, 20.06], [-8.01, 0.0, 20.06], [-6.0, -1.16, 22.6], [-4.0, 2.31, 22.6], [-2.02, 1.15, 25.13], [-3.99, -2.3, 25.15], [-5.99, -3.46, 26.43], [-4.02, -0.01, 26.46], [-1.95, -1.12, 27.8], [-6.05, -1.18, 27.73], [-1.97, 1.18, 30.16], [-3.71, -2.14, 64.33], [-5.71, -3.3, 63.05], [-5.71, -3.28, 60.25], [-3.71, -2.13, 58.97], [-5.71, -0.97, 55.83], [-3.71, -2.13, 54.55], [-3.71, -2.13, 51.76], [-5.71, -0.97, 50.48], [-3.71, -2.13, 47.34], [-5.71, -3.29, 46.06], [-5.71, -3.28, 43.27], [-3.71, -2.13, 41.99], [-5.71, -0.97, 38.84], [-3.71, -2.13, 37.57], [-3.71, -2.13, 34.79], [-5.7, -0.97, 33.49], [-1.71, 1.33, 64.33], [-3.71, 0.17, 63.05], [-3.71, 0.18, 60.25], [-1.71, 1.34, 58.97], [-1.71, -0.97, 55.83], [-1.7, 1.34, 54.55], [-1.71, 1.34, 51.76], [-1.71, -0.97, 50.48], [-1.71, 1.34, 47.34], [-3.71, 0.18, 46.06], [-3.71, 0.18, 43.27], [-1.71, 1.34, 41.99], [-1.71, -0.97, 38.84], [-1.7, 1.34, 37.56], [-1.71, 1.34, 34.77], [-1.71, -0.98, 33.51]], "largest_force_eV_per_A": 0.013}, "notes_on_the_results": {"warnings": ["Sr₂NI's bare levels, and so the dipole, are those of its partly filled plane, and may be far from a real surface's. So may the line-up, where the crystals hardly bond."]}, "run_times": ["structure search with the learned potential PET-MAD and D3 (56 atoms): 124 s on 16 vCPUs (AMD EPYC).", "r²SCAN+rVV10 potentials and edges of a bulk crystal in our DFT code, 2 runs (4 to 8 atoms): 5 to 7 s each on 16 vCPUs (AMD EPYC).", "HSE06 band edges of a bulk crystal in our DFT code, 2 runs (4 to 8 atoms): 7 to 10 s each on 16 vCPUs (AMD EPYC).", "r²SCAN+rVV10 relaxation of a slab in our DFT code, 3 runs (24 to 56 atoms): 36 to 124 s each on 16 vCPUs (AMD EPYC, Intel Xeon).", "r²SCAN+rVV10 single point of a slab in our DFT code, 3 runs (24 to 56 atoms): 18 to 124 s each on 16 vCPUs (AMD EPYC, Intel Xeon)."]}